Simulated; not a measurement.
{"reaction": "IrH(CO)3 + H2 → IrH3(CO)3", "what": "Oxidative addition in the gas: the metal inserts into the H–H bond of H2.", "about": "One reaction of two uncharged molecules in the gas. The first is a precursor for atomic layer or chemical vapour deposition, a fragment of one or the product of its earlier exchanges, and the other a co-reactant, etchant, by-product or radical that it may meet. Such reactions run where doses overlap, and are only analogues of those on a surface. The reaction was listed by rule, so the same pair may react faster in another way, and its molecules may never have been made. Each is taken as a monomer, though some, such as BH3 and many of Al's, dimerise. Formulas show which atoms are joined, and no multiple bonds.", "method": {"program": "PySCF 2.15.1, in Gaussian basis sets with density fitting. Elements beyond Kr have scalar-relativistic core potentials, and lighter ones no relativity.", "search": "The learned potential OrbMol-v2 searched each molecule's shapes, conformers and spins. It sought the path from random guesses with the bonds half made, and by drawing the free molecules together, and followed each saddle down on both sides. Isomers of one complex are taken to interconvert freely.", "structures": "The lowest few forms of each molecule and the lowest path's saddles were relaxed in ωB97X-D3(BJ), in def2-TZVP with def2-SVP on C and H. So were that path's intermediates, and the reactants' complex and the deepest one where the potential binds them by over 34 kJ/mol, in one whole spin. That functional also gave the harmonic vibrations (by finite differences), the dipoles, the Mayer bond orders and the Hirshfeld charges, whose free atoms are spherical, spin-restricted Hartree–Fock ones.", "energies": "Single points on those structures in def2-TZVPD, with no counterpoise correction. ωB97M-V is the main method, and each molecule has the spin that is lowest in it. Open shells are unrestricted, and so is a singlet saddle, pair's complex or molecule with a partly filled d shell, where ωB97X-D3(BJ) finds that lower. Those states were tested for stability only in that functional, from which the others start. The d⁰ molecules of Cr, Ru and Os were tested too, unless a doubt says otherwise, but are taken as open shells only where all four functionals prefer that by 8 kJ/mol or more, since exact exchange favours it. Other singlet molecules are restricted and untested. r²SCAN has no exact exchange, and usually puts barriers too low. Spin–orbit coupling is left out, but for the levels of free O, OH and halogen atoms, which are from separate first-order PBE0 runs in our DFT code.", "CCSD(T)": "On restricted Hartree–Fock orbitals with a frozen core, in def2-TZVPP, plus MP2's change on going to def2-QZVPP. It isn't extrapolated to a complete basis. Transition metals' outer s and p shells, and the d shells of Ga to Br and In to I, are correlated in these valence bases with no counterpoise correction, which overbinds their saddles and complexes (by up to 26 kJ/mol, or 39%, in a few tests in MP2).", "thermal_terms": "Ideal gases at 1 bar, of rigid rotors with unscaled harmonic vibrations, each in one conformer. The entropy of modes under about 100 cm⁻¹ is damped by Grimme's formula. All the methods share these terms.", "rates": "Transition-state theory from the free reactants over each saddle, with Eckart's tunnelling. That is in series with their meeting, as hard spheres 5 Å across, and with the products' parting, by detailed balance with such a meeting (or for a single product, with its falling apart at kT/h). They're forward rates, in the limit of high pressure, with any complex in a steady state. An error of 10 kJ/mol changes one eightfold at 300 °C. The shared entropies' error can be tenfold too, and isn't in the spread."}, "known_errors": ["Against measurements on small molecules, ωB97M-V missed three of our five marks. Its reaction enthalpies are off by 7 kJ/mol on average (8%) in 27 cases with no transition metal, which passed, and by 20 (24%) in 14 with one, which missed. Its 16 rates of abstraction are off threefold on average, which passed. Its 12 other rates are off twentyfold, and their changes between like cases by 106%, which missed. The worst are its only two of transition metals: Ti(NMe2)4 with NH3 is ten million times too slow, for no known reason, and Fe(CO)4 with H2, which changes spin, 20,000 times too fast. Its 20 activation energies are off by 7 kJ/mol (42%), which missed. In that order CCSD(T), which lacks that Ti case, is off by 6%, 16%, elevenfold, eightfold and 21%. Four more cases have no calculated rate. Nearly all the rates are of silanes and germanes, and none is of Mo, W, Ru, Rh or Ir, nor of an exchange between centres, a silylation, an addition to an oxo or a transfer of O.", "In 47 random cases with a rate, most of them small, a separate search from other random starts gave one over ten times higher in 1 (2%), by 300,000 times, and over ten times lower in 2.", "DFT refines only the potential's lowest saddle for a stage, unless that fails. "], "molecules": {"IrH(CO)3": {"spin": "singlet", "charges_e": ["Ir -0.10"], "dipole_D": 0.53, "symmetry_number": 2}, "H2": {"spin": "singlet", "reacting_bonds": ["H–H 0.76 Å, order 1.00"], "dipole_D": 0.0, "symmetry_number": 2}, "IrH3(CO)3": {"spin": "singlet", "reacting_bonds": ["Ir–H 1.62 Å, order 0.80"], "charges_e": ["Ir -0.02"], "dipole_D": 1.69, "symmetry_number": 3}}, "the_parted_bond_in_the_product": "H–H 2.10 Å, order 0.05", "reaction_enthalpy_at_298_K_kJ_mol": {"ωB97M-V": -92.0, "PW6B95-D3(BJ)": -67.9, "PBE0-D3(BJ)": -85.4, "r²SCAN-D4": -84.8, "CCSD(T)": -86.8, "range": "24.1 kJ/mol, 29% of their mean size", "signs": "agree"}, "of_which_zero_point_kJ_mol": 20.9, "reaction_entropy_at_298_K_J_mol_K": -132.5, "ωB97M-V_reaction_free_energy_at_1_bar_kJ_mol": {"100 °C": -42.5, "200 °C": -28.9, "300 °C": -15.2, "400 °C": -1.4}, "paths": [{"whole_spin": "singlet", "tries": 192, "path": "The lowest found. A lower one may exist.", "stages": [{"saddle_between": "the reactants' complex and the product, by descents in DFT", "imaginary_mode_cm-1": "222i", "enthalpy_over_the_free_reactants_at_298_K_kJ_mol": {"ωB97M-V": 2.1, "PW6B95-D3(BJ)": 3.3, "PBE0-D3(BJ)": -2.1, "r²SCAN-D4": -3.8, "CCSD(T)": 3.9, "range": "7.7 kJ/mol, of values near zero", "signs": "differ"}, "of_which_zero_point_kJ_mol": 3.1, "entropy_at_298_K_J_mol_K": -86.7, "parting": ["H–H 0.77 Å, order 0.92"], "forming": ["Ir–H 2.84 Å, order 0.05", "Ir–H 2.35 Å, order 0.08"], "charge_on_the_first_reactants_atoms_e": -0.01, "structure_Å": "Ir 0.00 0.00 0.00; C 0.30 -0.86 -1.69; O 0.58 -1.43 -2.64; C -1.67 -0.90 0.42; O -2.64 -1.45 0.67; C 0.49 0.41 1.81; O 0.88 0.58 2.87; H 1.45 0.71 -0.34; H -0.87 2.53 -0.94; H -1.20 1.92 -0.62"}]}], "rates": {"°C": [100, 200, 300, 400], "log10_rate_constant_cm3_per_molecule_and_s": {"ωB97M-V": [-11.3, -11.0, -10.9, -10.7], "PW6B95-D3(BJ)": [-11.4, -11.2, -11.0, -10.8], "PBE0-D3(BJ)": [-10.7, -10.6, -10.5, -10.4], "r²SCAN-D4": [-10.4, -10.4, -10.3, -10.3], "CCSD(T)": [-11.5, -11.2, -11.0, -10.9], "range": [1.1, 0.8, 0.7, 0.6]}, "ωB97M-V_log10_chance_per_collision": [-2.4, -2.3, -2.1, -2.0], "ωB97M-V_limited_at_300_°C_by": "a saddle", "ωB97M-V_tunnelling_factor_at_the_highest_saddle": [1.0, 1.0, 1.0, 1.0]}, "doubts": ["A single product has to lose its energy in collisions, so at a reactor's low pressure the rate can be far lower, or the product may fall apart in another way."], "run_times": ["search over shapes, conformers and spins, with the learned potential OrbMol-v2, 3 runs (2 to 10 atoms): 12 to 43 s each on 4 vCPUs (AMD EPYC, Intel Xeon).", "ωB97X-D3(BJ) relaxations and vibrations, and single points in four functionals, in PySCF (8 atoms): 1,010 s on 16 vCPUs (AMD EPYC).", "ωB97X-D3(BJ) relaxations and vibrations, and single points in four functionals, in PySCF (2 atoms): 8 s on 4 vCPUs (AMD EPYC).", "ωB97X-D3(BJ) relaxations and vibrations, and single points in four functionals, in PySCF (10 atoms): 688 s on 8 vCPUs (AMD EPYC).", "search for a reaction's path, with the learned potential OrbMol-v2, 2 runs (10 atoms): 238 to 240 s each on 16 vCPUs (AMD EPYC).", "ωB97X-D3(BJ) saddle search and vibrations, and single points in four functionals, in PySCF, 2 runs (10 atoms): 1,548 to 5,342 s each on 8 vCPUs (AMD EPYC).", "ωB97X-D3(BJ) relaxation of a complex, its vibrations, and single points in four functionals, in PySCF (10 atoms): 440 s on 8 vCPUs (AMD EPYC).", "CCSD(T) in a triple-zeta basis, and MP2 in that and a quadruple-zeta one, in PySCF, 4 runs (8 to 10 atoms): 777 to 1,112 s each on 16 vCPUs (AMD EPYC, Intel Xeon).", "CCSD(T) in a triple-zeta basis, and MP2 in that and a quadruple-zeta one, in PySCF (2 atoms): 4 s on 4 vCPUs (AMD EPYC)."]}